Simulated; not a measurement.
{"material": "Cmce Ga(001) on Fm-3m SrO(100)", "family": "metals on semiconductors and insulators", "design": {"substrate": "SrO", "film": "Ga", "fit": 1}, "method": "One abrupt interface between two stoichiometric slabs in vacuum, at 0 K, with the film strained to the substrate. Indices are on the axes of each space group's standard setting. Each crystal was relaxed beforehand in r²SCAN+rVV10 in VASP. The learned potential PET-MAD ranked its faces and endings, and with D3 chose the arrangement, and but for magnetic metals and some other magnets set the film's thinning and inner displacements and each slab's far face, which DFT holds as they are. r²SCAN+rVV10 in our DFT code (PAW, 480 eV, dipole correction) relaxed up to 6 Å on each side of the interface, and the same atoms of each slab alone, for up to three pairs of endings. The values are those of the pair with the highest work of separation less the cost of its two cuts, which is the potential's less what the bare slabs gain in DFT. Band edges are those of the unstrained bulk crystals in HSE06, plus any spin–orbit shift from r²SCAN in VASP, lined up by the atoms' potentials in each slab's middle, and followed to the interface along any field there.", "check_against_measurements": {"summary": "The barriers were compared with published measurements on 249 pairs, whatever face was measured and with a pair's two barriers related by its measured gap, and were 0.45 eV off for electrons and 0.53 for holes (root mean square), with the largest misses on wide gaps. Their differences between two substrates under one metal beat predicting none, though for electrons only narrowly without the gaps of over 5 eV, but those between two metals on one substrate didn't: they were 0.44 eV off against 0.38, though 70% of those measured at 0.2 eV or more had the right sign. The works were compared with those of 62 pairs, mostly from liquid drops on ceramics or glass and then raised by 28% (the median by which the solid metals' calculated surface energies exceed their liquids' measured surface tensions), and were 0.76 J/m² too high on average, most of all on nitrides, SiC and diamond, and their differences were worse than predicting none (1.04 against 0.54 J/m²). The dipole is unchecked. Where two metals' barriers were calculated to differ by 0.65 eV or more, the measured difference was typically a third of that, so a ranking of metals is the calculation's, and may not hold in real contacts. The 25 electron barriers that were calculated at 0.6 eV or less, with 1.5 eV or more for holes, were 0.5 eV too low on average. About a fifth of the library was added after this comparison: most of its magnets, ordered alloys and semimetals, every crystal of over 24 atoms, and those with Pr, Nd or a noble gas. Eleven electron barriers with those metals, seven of them Cr's, were then 0.77 eV off, or 0.43 without Cr on BN, which was 2.2 eV too low. Three more were stopped unfinished.", "properties": {"electron barrier": {"bar": "missed, with an error in a change of substrate of 0.63 eV, against a bar of 0.40 and 1.31 for predicting no change", "least_change_taken_as_resolved": "0.65 eV"}, "hole barrier": {"bar": "missed, with an error in a change of substrate of 0.80 eV, against a bar of 0.40 and 1.71 for predicting no change", "least_change_taken_as_resolved": "0.8 eV"}}, "failed": {"a barrier's change between two metals on one substrate": "an error of 0.44 eV, against a bar of 0.40 and 0.38 for predicting no change", "work of separation": "an error in a change of 1.04 J/m², against a bar of 0.45 and 0.54 for predicting no change"}}, "known_limit": "Against measurements of liquid metals on crystals with a gap, this method's works of separation did worse than predicting no change. They are those of ideal, clean faces, and can be many times the measured ones, above all on diamond, SiC and nitrides. Our DFT code often warns that a k-mesh, which is shifted off Γ, lacks the crystal's symmetry. For 107 bulk crystals with that warning, the HSE06 gaps were within 0.1 eV of VASP's. Its effect on the slabs is untested.", "warnings": ["Nothing tests how far the two crystals would react in time, or whether this interface could be grown. Other faces, endings or oxygen contents can give very different values."], "caution": "Some of these results are doubtful; see the notes after them.", "substrate": {"formula": "SrO", "space_group": "Fm-3m", "lattice_lengths_A": [5.149, 5.149, 5.149], "face": "(100)", "cells_in_the_ending": 1, "outer_planes_before_relaxing": "SrO, SrO at 2.6 Å", "on_the_relaxed_bare_face": "each element's outermost atom lies at a depth of 0.0 Å for Sr and 0.1 Å for O", "hse06_gap_eV": 4.77, "r2scan_rvv10_gap_without_spin_orbit_coupling_eV": 3.75, "spin_orbit_coupling_included": true, "bare_ionisation_energy_eV": 4.81, "bare_electron_affinity_eV": 0.04}, "film": {"formula": "Ga", "space_group": "Cmce", "lattice_lengths_A": [4.465, 7.564, 4.483], "face": "(001)", "cells_in_the_ending": 1, "outer_planes_before_relaxing": "Ga, Ga at 0.8 Å, Ga at 2.2 Å, Ga at 3.0 Å", "note": "The lattice lengths are the unstrained crystal's, and the bare levels the strained film's.", "bare_work_function_eV": 4.21}, "fit": "5 cells of Ga(001) on 6 of SrO(100), with [010] along [011], in 79.5 Å² and 144 atoms; the film is strained by −2.1% and −3.7% in the plane and +2.8% along its normal", "values": {"electron_barrier_eV": 1.39, "hole_barrier_eV": 3.38, "work_of_separation_J_per_m2": 1.0, "shortest_distance_across_A": 2.02, "interface_dipole_eV": 2.78}, "standard_errors": {}, "definitions": {"electron_barrier_eV": "The substrate's conduction edge less the Fermi level.", "hole_barrier_eV": "The Fermi level less the substrate's valence edge.", "work_of_separation_J_per_m2": "The energy to part the interface into two relaxed slabs, with the film still strained.", "shortest_distance_across_A": "The shortest distance between an atom of the substrate and one of the film.", "interface_dipole_eV": "How far joining raises the film's levels against the substrate's, from where a common vacuum level puts them."}, "search": ["the learned potential PET-MAD, with D3's dispersion, relaxed 32 placings, and has a work of separation of 0.97 J/m² for this one", "SrO ends, before relaxing and in one cell of its face, in SrO, SrO at 2.6 Å", "Ga ends, before relaxing and in one cell of its face, in Ga, Ga at 0.8 Å, Ga at 2.2 Å, Ga at 3.0 Å"], "other_endings": [], "bonding": "shortest distance across 2.02 Å (Ga–O, the film's atom first); contacts within 1.17 times their covalent radii and 0.7 Å of both atoms' shortest: Ga–O 5.0 per nm² at 2.02–2.11 Å, Ga–Sr 7.5 per nm² at 3.20–3.46 Å", "structure": {"cell_A": [[-7.282, 0.0, 0.0], [-3.641, -10.922, 0.0], [0.0, 0.0, 43.2]], "symbols": "Sr O Sr O Sr O Sr O Sr O Sr O Sr O Sr O Sr O Sr O Sr O Sr O Sr O Sr O Sr O Sr O Sr O Sr O Sr O Sr O Sr O Sr O Sr O Sr O Sr O Sr O Sr O Sr O Sr O Sr O Sr O Sr O Sr O Sr O Sr O Sr O Sr O Sr O Sr O Sr O Sr O Sr O Ga Ga Ga Ga Ga Ga Ga Ga Ga Ga Ga Ga Ga Ga Ga Ga Ga Ga Ga Ga Ga Ga Ga Ga Ga Ga Ga Ga Ga Ga Ga Ga Ga Ga Ga Ga Ga Ga Ga Ga Ga Ga Ga Ga Ga Ga Ga Ga Ga Ga Ga Ga Ga Ga Ga Ga Ga Ga Ga Ga", "substrate_atoms": 84, "positions_from_the_learned_potential_A": [[-7.28, -7.28, 6.55], [-5.46, -5.47, 6.62], [-5.46, -5.46, 9.1], [-7.28, -7.28, 9.1], [-7.28, -7.28, 11.68], [-5.46, -5.46, 11.68], [-5.46, -5.46, 14.26], [-7.28, -7.28, 14.26], [-7.28, -7.28, 16.83], [-5.46, -5.46, 16.83], [-5.46, -5.46, 19.43], [-7.3, -7.28, 19.48], [-7.29, -7.28, 22.01], [-5.49, -5.46, 22.0], [-7.28, -3.64, 6.55], [-5.46, -1.82, 6.62], [-5.46, -1.82, 9.1], [-7.28, -3.64, 9.1], [-7.28, -3.64, 11.68], [-5.46, -1.82, 11.68], [-5.46, -1.82, 14.26], [-7.28, -3.64, 14.26], [-7.28, -3.64, 16.83], [-5.46, -1.82, 16.83], [-5.46, -1.83, 19.34], [-7.28, -3.67, 19.41], [-7.28, -3.42, 21.98], [-5.46, -1.83, 21.73], [-3.64, -7.28, 6.55], [-9.1, -5.47, 6.62], [-1.82, -5.46, 9.1], [-3.64, -7.28, 9.1], [-3.64, -7.28, 11.68], [-1.82, -5.46, 11.68], [-1.82, -5.46, 14.26], [-3.64, -7.28, 14.26], [-3.64, -7.28, 16.83], [-9.1, -5.46, 16.83], [-1.82, -5.45, 19.43], [-3.62, -7.28, 19.53], [-3.64, -7.28, 22.15], [-1.81, -5.42, 22.13], [-3.64, -3.64, 6.55], [-1.82, -1.82, 6.62], [-1.82, -1.82, 9.1], [-3.64, -3.64, 9.1], [-3.64, -3.64, 11.68], [-1.82, -1.82, 11.68], [-1.82, -1.82, 14.26], [-3.64, -3.64, 14.26], [-3.64, -3.64, 16.83], [-1.82, -1.82, 16.83], [-1.82, -1.82, 19.34], [-3.64, -3.69, 19.42], [-3.63, -3.59, 22.02], [-1.82, -1.82, 21.71], [-7.28, -10.92, 6.55], [-5.46, -9.11, 6.62], [-5.46, -9.1, 9.1], [-7.28, -10.92, 9.1], [-3.64, 0.0, 11.68], [-5.46, -9.1, 11.68], [-5.46, -9.1, 14.26], [-3.64, 0.0, 14.26], [-3.64, 0.0, 16.83], [-5.46, -9.1, 16.83], [-5.46, -9.11, 19.42], [-7.29, -10.89, 19.4], [-3.64, -0.23, 21.96], [-5.5, -9.13, 21.95], [-3.64, -10.92, 6.55], [-9.1, -9.11, 6.62], [-9.1, -9.1, 9.1], [-3.64, -10.92, 9.1], [0.0, 0.0, 11.68], [-9.1, -9.1, 11.68], [-9.1, -9.1, 14.26], [0.0, 0.0, 14.26], [0.0, 0.0, 16.83], [-9.1, -9.1, 16.83], [-9.1, -9.11, 19.42], [-3.63, -10.88, 19.41], [-7.26, -0.05, 21.99], [-9.1, -9.14, 22.16], [-8.31, -7.08, 36.65], [-5.88, -7.08, 36.42], [-2.62, -7.09, 34.54], [-4.94, -7.09, 33.83], [-8.47, -7.09, 32.25], [-6.17, -7.09, 31.44], [-2.53, -7.09, 29.95], [-4.83, -7.11, 29.17], [-8.62, -7.12, 27.59], [-6.3, -6.92, 27.04], [-9.67, -7.21, 25.21], [-4.89, -7.37, 25.08], [-4.67, -4.89, 36.65], [-2.24, -4.9, 36.42], [-6.26, -4.91, 34.54], [-8.58, -4.91, 33.83], [-4.83, -4.9, 32.25], [-2.53, -4.9, 31.44], [-6.17, -4.91, 29.95], [-8.48, -4.91, 29.12], [-5.0, -4.8, 27.45], [-2.63, -4.91, 26.74], [-5.85, -5.29, 24.02], [-8.51, -5.24, 24.12], [-1.02, -2.71, 36.65], [-5.88, -2.71, 36.42], [-2.62, -2.72, 34.54], [-4.94, -2.72, 33.83], [-1.19, -2.72, 32.25], [-6.17, -2.72, 31.44], [-2.53, -2.72, 29.95], [-4.83, -2.73, 29.15], [-1.34, -2.74, 27.58], [-6.3, -2.6, 26.9], [-2.23, -2.88, 25.04], [-4.77, -3.24, 25.02], [-4.67, -0.53, 36.65], [-2.24, -0.53, 36.42], [-6.26, -0.54, 34.54], [-1.3, -0.54, 33.83], [-4.83, -0.53, 32.25], [-2.53, -0.53, 31.44], [-6.17, -0.54, 29.95], [-1.19, -0.49, 29.14], [-4.94, -0.5, 27.6], [-2.62, -0.51, 26.94], [-5.91, -0.65, 25.07], [-1.19, -0.49, 24.91], [-4.67, -9.26, 36.65], [-9.52, -9.27, 36.42], [-6.26, -9.28, 34.54], [-8.58, -9.28, 33.83], [-4.83, -9.27, 32.25], [-9.81, -9.27, 31.44], [-6.17, -9.27, 29.95], [-8.47, -9.27, 29.12], [-5.03, -9.18, 27.32], [-9.92, -9.35, 26.72], [-5.83, -9.32, 23.95], [-8.49, -9.32, 24.13]], "relaxed_positions_A": [[-7.28, -7.28, 6.55], [-5.46, -5.47, 6.62], [-5.46, -5.46, 9.1], [-7.28, -7.28, 9.1], [-7.28, -7.28, 11.68], [-5.46, -5.46, 11.68], [-5.46, -5.46, 14.26], [-7.28, -7.28, 14.26], [-7.28, -7.28, 16.83], [-5.46, -5.46, 16.83], [-5.46, -5.44, 19.43], [-7.3, -7.27, 19.47], [-7.3, -7.25, 21.98], [-5.49, -5.42, 21.96], [-7.28, -3.64, 6.55], [-5.46, -1.82, 6.62], [-5.46, -1.82, 9.1], [-7.28, -3.64, 9.1], [-7.28, -3.64, 11.68], [-5.46, -1.82, 11.68], [-5.46, -1.82, 14.26], [-7.28, -3.64, 14.26], [-7.28, -3.64, 16.83], [-5.46, -1.82, 16.83], [-5.46, -1.82, 19.33], [-7.29, -3.66, 19.39], [-7.28, -3.41, 21.95], [-5.46, -1.81, 21.71], [-3.64, -7.28, 6.55], [-9.1, -5.47, 6.62], [-1.82, -5.46, 9.1], [-3.64, -7.28, 9.1], [-3.64, -7.28, 11.68], [-1.82, -5.46, 11.68], [-1.82, -5.46, 14.26], [-3.64, -7.28, 14.26], [-3.64, -7.28, 16.83], [-9.1, -5.46, 16.83], [-1.82, -5.44, 19.43], [-3.62, -7.27, 19.51], [-3.63, -7.26, 22.14], [-1.82, -5.4, 22.1], [-3.64, -3.64, 6.55], [-1.82, -1.82, 6.62], [-1.82, -1.82, 9.1], [-3.64, -3.64, 9.1], [-3.64, -3.64, 11.68], [-1.82, -1.82, 11.68], [-1.82, -1.82, 14.26], [-3.64, -3.64, 14.26], [-3.64, -3.64, 16.83], [-1.82, -1.82, 16.83], [-1.82, -1.81, 19.33], [-3.63, -3.67, 19.41], [-3.62, -3.56, 22.01], [-1.82, -1.8, 21.7], [-7.28, -10.92, 6.55], [-5.46, -9.11, 6.62], [-5.46, -9.1, 9.1], [-7.28, -10.92, 9.1], [-3.64, 0.0, 11.68], [-5.46, -9.1, 11.68], [-5.46, -9.1, 14.26], [-3.64, 0.0, 14.26], [-3.64, 0.0, 16.83], [-5.46, -9.1, 16.83], [-5.46, -9.1, 19.42], [-7.29, -10.89, 19.39], [-3.64, -0.21, 21.95], [-5.5, -9.11, 21.93], [-3.64, -10.92, 6.55], [-9.1, -9.11, 6.62], [-9.1, -9.1, 9.1], [-3.64, -10.92, 9.1], [0.0, 0.0, 11.68], [-9.1, -9.1, 11.68], [-9.1, -9.1, 14.26], [0.0, 0.0, 14.26], [0.0, 0.0, 16.83], [-9.1, -9.1, 16.83], [-9.1, -9.11, 19.43], [-3.63, -10.87, 19.41], [-7.26, -0.05, 22.0], [-9.11, -9.12, 22.11], [-8.32, -7.17, 36.64], [-5.89, -7.17, 36.41], [-2.63, -7.18, 34.53], [-4.95, -7.18, 33.82], [-8.49, -7.18, 32.24], [-6.18, -7.18, 31.43], [-2.55, -7.18, 29.94], [-4.84, -7.18, 29.18], [-8.6, -7.17, 27.61], [-6.28, -7.03, 27.08], [-9.67, -7.21, 25.25], [-4.87, -7.28, 25.08], [-4.68, -4.98, 36.64], [-2.25, -4.99, 36.41], [-6.27, -5.0, 34.53], [-8.59, -5.0, 33.82], [-4.84, -4.99, 32.24], [-2.54, -4.99, 31.43], [-6.19, -4.99, 29.94], [-8.49, -4.98, 29.1], [-4.98, -4.83, 27.41], [-2.62, -5.01, 26.75], [-5.85, -5.26, 23.96], [-8.51, -5.2, 24.12], [-1.04, -2.8, 36.64], [-5.89, -2.8, 36.41], [-2.63, -2.81, 34.53], [-4.95, -2.81, 33.82], [-1.2, -2.81, 32.24], [-6.18, -2.81, 31.43], [-2.55, -2.81, 29.94], [-4.85, -2.81, 29.16], [-1.35, -2.81, 27.61], [-6.33, -2.67, 26.93], [-2.27, -2.87, 25.11], [-4.81, -3.17, 24.99], [-4.68, -0.61, 36.64], [-2.25, -0.62, 36.41], [-6.27, -0.63, 34.53], [-1.31, -0.63, 33.82], [-4.84, -0.62, 32.24], [-2.54, -0.62, 31.43], [-6.19, -0.63, 29.94], [-1.2, -0.56, 29.12], [-4.93, -0.56, 27.62], [-2.63, -0.63, 26.95], [-5.9, -0.65, 25.12], [-1.16, -0.37, 24.96], [-4.68, -9.35, 36.64], [-9.53, -9.36, 36.41], [-6.27, -9.37, 34.53], [-8.59, -9.37, 33.82], [-4.84, -9.36, 32.24], [-9.82, -9.36, 31.43], [-6.19, -9.36, 29.94], [-8.49, -9.34, 29.12], [-5.0, -9.28, 27.3], [-9.89, -9.41, 26.72], [-5.86, -9.26, 23.91], [-8.5, -9.27, 24.11]], "largest_force_eV_per_A": 0.078}, "notes_on_the_results": {"warnings": ["The joined cell has rearranged, moving an atom of Ga in Ga by 1.5 Å, and another search could end elsewhere.", "The crystals have begun to react or mix, and the values include that. These atoms have lost at least half of their shortest bonds to their own crystal, and are bonded to the other: 2 Ga of Ga (from Ga to O)."]}, "run_times": ["structure search with the learned potential PET-MAD and D3 (144 atoms): 154 s on 16 vCPUs (Intel Xeon).", "r²SCAN+rVV10 potentials and edges of a bulk crystal in our DFT code (2 atoms): 6 s on 16 vCPUs (Intel Xeon).", "HSE06 band edges of a bulk crystal in our DFT code (2 atoms): 6 s on 16 vCPUs (Intel Xeon).", "r²SCAN+rVV10 relaxation of a slab in our DFT code, 3 runs (60 to 144 atoms): 52 to 395 s each on 16 vCPUs (AMD EPYC).", "r²SCAN+rVV10 single point of a slab in our DFT code (144 atoms): 337 s on 60 vCPUs (AMD EPYC).", "r²SCAN+rVV10 single point of a slab in our DFT code, 2 runs (60 to 84 atoms): 87 to 114 s each on 16 vCPUs (AMD EPYC)."]}